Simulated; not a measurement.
{"series": "Wet etching by F⁻, with 3 further water molecules: Si(SiH₃)–SiH₃, with OH or F on the centre", "what_changes": "the number of F groups on the centre", "about": "These values are gathered from the members' own records, and the series may have further members that aren't given here. A pair of members is compared in the methods that have both. The methods disagree on it if two put it in opposite orders, each by more than any stated margin, and it's otherwise too close to tell if one is within that margin. Signs are counted likewise. A percentage is null where the mean size is within the margin. Agreement between methods doesn't show that they're right.", "quantities": [{"quantity": "the free-energy barrier at 25 °C, in kJ/mol, as the largest rise from the separate reactants, their complex or an intermediate", "methods_and_checks": ["Each cluster is a free molecule, whose name gives the bond that breaks after a dash, or as atoms 1 and 2 of its SMILES, and one step's rate isn't a film's etch rate. The functionals' values are def2-TZVPD single points by PySCF 2.15.1, in SMD water unless another continuum is named, on B3LYP-D4's structures, which a learned potential proposed, and with B3LYP-D4's vibrations. Any CCSD(T) is Psi4 1.11's DLPNO, with MP2's correction to the basis limit and ωB97M-V's solvation. The separate reactants are the cluster alone, and the etchant with its waters, each at 1 mol/L but for water, which is pure. Every method's barrier is along the path whose top is the lowest found by ωB97M-V, though it may start from a minimum beside that path, and every method's highest free energy is on that same path, which needn't be the lowest by the other methods. These calculations missed their check against measurements. ωB97M-V's barriers are 13 kJ/mol (17%) off on average for molecules in water, and order 49 of 53 clearly different pairs rightly, but its differences are about as far off as the measured ones are large. Against films' etch rates it's 27 kJ/mol (30%) off for Si, Ge and their compounds, and 44 (54%) too low for metals' oxides. It orders only 24 of 35 clear pairs of films rightly, and wrongly makes nitride faster than silica in dilute HF, and Ge slower than Si in H₂O₂."], "members": [{"member": "Si(SiH₃)(OH)₂–SiH₃", "note": "Associative.", "ωB97M-V": 42.4, "PBE0-D3(BJ)": 48.8, "r²SCAN-D4": 42.5, "LC-ωPBE-D3(BJ)": 67.0, "CCSD(T)": 50.5, "ωB97M-V in C-PCM": 36.6}, {"member": "Si(SiH₃)(OH)F–SiH₃", "note": "Associative.", "ωB97M-V": 42.7, "PBE0-D3(BJ)": 47.9, "r²SCAN-D4": 40.3, "LC-ωPBE-D3(BJ)": 67.4, "CCSD(T)": 52.2, "ωB97M-V in C-PCM": 38.1}, {"member": "Si(SiH₃)F₂–SiH₃", "note": "Associative.", "ωB97M-V": 56.6, "PBE0-D3(BJ)": 59.9, "r²SCAN-D4": 54.7, "LC-ωPBE-D3(BJ)": 74.2, "CCSD(T)": 58.7, "ωB97M-V in C-PCM": 55.6}], "agreement": {"margin": 4.0, "all methods": {"on_each_member's_sign": {"agree": 3, "disagree": 0}, "on_each_pair's_order": {"agree": 2, "disagree": 0, "too_close_to_tell": 1}}, "PBE0-D3(BJ) against ωB97M-V": {"on_each_member's_sign": {"agree": 3, "disagree": 0}, "on_each_pair's_order": {"agree": 2, "disagree": 0, "too_close_to_tell": 1}, "mean_difference": 4.97, "mean_absolute_difference_as_percent_of_the_mean_size": 10.5, "mean_absolute_difference_in_changes_between_members_as_percent_of_their_mean_size": 21.8}, "r²SCAN-D4 against ωB97M-V": {"on_each_member's_sign": {"agree": 3, "disagree": 0}, "on_each_pair's_order": {"agree": 2, "disagree": 0, "too_close_to_tell": 1}, "mean_difference": -1.4, "mean_absolute_difference_as_percent_of_the_mean_size": 3.1, "mean_absolute_difference_in_changes_between_members_as_percent_of_their_mean_size": 17.6}, "LC-ωPBE-D3(BJ) against ωB97M-V": {"on_each_member's_sign": {"agree": 3, "disagree": 0}, "on_each_pair's_order": {"agree": 2, "disagree": 0, "too_close_to_tell": 1}, "mean_difference": 22.3, "mean_absolute_difference_as_percent_of_the_mean_size": 47.2, "mean_absolute_difference_in_changes_between_members_as_percent_of_their_mean_size": 50.0}, "CCSD(T) against ωB97M-V": {"on_each_member's_sign": {"agree": 3, "disagree": 0}, "on_each_pair's_order": {"agree": 2, "disagree": 0, "too_close_to_tell": 1}, "mean_difference": 6.57, "mean_absolute_difference_as_percent_of_the_mean_size": 13.9, "mean_absolute_difference_in_changes_between_members_as_percent_of_their_mean_size": 52.1}, "ωB97M-V in C-PCM against ωB97M-V": {"on_each_member's_sign": {"agree": 3, "disagree": 0}, "on_each_pair's_order": {"agree": 2, "disagree": 0, "too_close_to_tell": 1}, "mean_difference": -3.8, "mean_absolute_difference_as_percent_of_the_mean_size": 8.0, "mean_absolute_difference_in_changes_between_members_as_percent_of_their_mean_size": 33.8}}}, {"quantity": "the path's highest free energy above the separate reactants at 25 °C, in kJ/mol", "methods_and_checks": ["Each cluster is a free molecule, whose name gives the bond that breaks after a dash, or as atoms 1 and 2 of its SMILES, and one step's rate isn't a film's etch rate. The functionals' values are def2-TZVPD single points by PySCF 2.15.1, in SMD water unless another continuum is named, on B3LYP-D4's structures, which a learned potential proposed, and with B3LYP-D4's vibrations. Any CCSD(T) is Psi4 1.11's DLPNO, with MP2's correction to the basis limit and ωB97M-V's solvation. The separate reactants are the cluster alone, and the etchant with its waters, each at 1 mol/L but for water, which is pure. Every method's barrier is along the path whose top is the lowest found by ωB97M-V, though it may start from a minimum beside that path, and every method's highest free energy is on that same path, which needn't be the lowest by the other methods. These calculations missed their check against measurements. ωB97M-V's barriers are 13 kJ/mol (17%) off on average for molecules in water, and order 49 of 53 clearly different pairs rightly, but its differences are about as far off as the measured ones are large. Against films' etch rates it's 27 kJ/mol (30%) off for Si, Ge and their compounds, and 44 (54%) too low for metals' oxides. It orders only 24 of 35 clear pairs of films rightly, and wrongly makes nitride faster than silica in dilute HF, and Ge slower than Si in H₂O₂."], "members": [{"member": "Si(SiH₃)(OH)₂–SiH₃", "ωB97M-V": 42.4, "PBE0-D3(BJ)": 48.8, "r²SCAN-D4": 42.5, "LC-ωPBE-D3(BJ)": 67.0, "CCSD(T)": 50.5, "ωB97M-V in C-PCM": 36.6}, {"member": "Si(SiH₃)(OH)F–SiH₃", "ωB97M-V": 42.7, "PBE0-D3(BJ)": 47.9, "r²SCAN-D4": 40.3, "LC-ωPBE-D3(BJ)": 67.4, "CCSD(T)": 52.2, "ωB97M-V in C-PCM": 35.1}, {"member": "Si(SiH₃)F₂–SiH₃", "ωB97M-V": 46.7, "PBE0-D3(BJ)": 58.1, "r²SCAN-D4": 47.1, "LC-ωPBE-D3(BJ)": 72.6, "CCSD(T)": 56.4, "ωB97M-V in C-PCM": 42.1}], "agreement": {"margin": 4.0, "all methods": {"on_each_member's_sign": {"agree": 3, "disagree": 0}, "on_each_pair's_order": {"agree": 1, "disagree": 0, "too_close_to_tell": 2}}, "PBE0-D3(BJ) against ωB97M-V": {"on_each_member's_sign": {"agree": 3, "disagree": 0}, "on_each_pair's_order": {"agree": 1, "disagree": 0, "too_close_to_tell": 2}, "mean_difference": 7.67, "mean_absolute_difference_as_percent_of_the_mean_size": 17.5, "mean_absolute_difference_in_changes_between_members_as_percent_of_their_mean_size": null}, "r²SCAN-D4 against ωB97M-V": {"on_each_member's_sign": {"agree": 3, "disagree": 0}, "on_each_pair's_order": {"agree": 1, "disagree": 0, "too_close_to_tell": 2}, "mean_difference": -0.633, "mean_absolute_difference_as_percent_of_the_mean_size": 2.2, "mean_absolute_difference_in_changes_between_members_as_percent_of_their_mean_size": null}, "LC-ωPBE-D3(BJ) against ωB97M-V": {"on_each_member's_sign": {"agree": 3, "disagree": 0}, "on_each_pair's_order": {"agree": 1, "disagree": 0, "too_close_to_tell": 2}, "mean_difference": 25.1, "mean_absolute_difference_as_percent_of_the_mean_size": 57.1, "mean_absolute_difference_in_changes_between_members_as_percent_of_their_mean_size": null}, "CCSD(T) against ωB97M-V": {"on_each_member's_sign": {"agree": 3, "disagree": 0}, "on_each_pair's_order": {"agree": 1, "disagree": 0, "too_close_to_tell": 2}, "mean_difference": 9.1, "mean_absolute_difference_as_percent_of_the_mean_size": 20.7, "mean_absolute_difference_in_changes_between_members_as_percent_of_their_mean_size": null}, "ωB97M-V in C-PCM against ωB97M-V": {"on_each_member's_sign": {"agree": 3, "disagree": 0}, "on_each_pair's_order": {"agree": 1, "disagree": 0, "too_close_to_tell": 2}, "mean_difference": -6.0, "mean_absolute_difference_as_percent_of_the_mean_size": 13.7, "mean_absolute_difference_in_changes_between_members_as_percent_of_their_mean_size": null}}}]}